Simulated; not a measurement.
{"formula": "LiGd2OsO6", "space_group": "P2_1/c", "property": "magnetic ground state among collinear orders", "method": {"name": "r²SCAN", "program": "dft", "known_error": "On compounds whose moments are Gd's in our tests, it told rightly whether a magnet has a net moment or is an antiferromagnet in 74 of 88, and gave a net moment to 14 of the 68 antiferromagnets. Its competing phases and elements may have used any of our builds. Put on one zero, their energies agreed within 0.13 meV per atom in nine of ten, but about one magnetic run in fifty ended in another state."}, "notes": ["The moments are spins alone, and a site's is that within a sphere whose radius is about 0.4 of its atom's shortest bond. That holds only a third to three quarters of a 4d or 5d ion's spin.", "A label such as O1 counts that element's sites, in the structure's order.", "The values with spin–orbit coupling rest on a further run, with no atom moved and the spins started along c. All the others leave it out.", "With spin–orbit coupling a gap in r²SCAN is usually too narrow, so it needn't be nearer the real one than the gap without.", "The magnetic orders were compared without spin–orbit coupling, which is strong on Os, and can change which is lowest."], "caution": "Some of these results are doubtful; see the notes after them.", "values": {"magnetic_order": "antiferromagnetic", "kind_of_order_is_decided_in_this_method": true, "net_moment_μB_per_formula_unit": 0.0, "site_moments_μB": {"Gd": [6.85, -6.85], "Os": [1.33, -1.33], "O1": [0.13, -0.13], "O2": [0.11, -0.11], "O3": [0.12, -0.12]}, "with_spin_orbit": {"sizes_of_spin_moments_μB": {"Gd": 6.82, "Os": 1.29}}, "without_it_on_the_same_k_points": {"sizes_of_spin_moments_μB": {"Gd": 6.85, "Os": 1.33}}, "list_of_orders": [{"order": "spins opposed in none of the Os–Os pairs at 5.35 Å, half at 5.45 Å and all of the Gd–Os pairs at 3.11 Å", "energy_meV_per_magnetic_atom": -19.9}, {"order": "the ground state's order (spins opposed in all of the Os–Os pairs at 5.35 Å, half at 5.45 Å and all of the Gd–Os pairs at 3.11 Å)", "energy_meV_per_magnetic_atom": -19.9}, {"order": "spins opposed in none of the Os–Os pairs at 5.35 Å, half at 5.45 Å and half of the Gd–Os pairs at 3.11 Å", "energy_meV_per_magnetic_atom": -19.5}, {"order": "Gd opposed to Os (spins opposed in none of the Os–Os pairs at 5.35 Å, none at 5.45 Å and all of the Gd–Os pairs at 3.11 Å)", "energy_meV_per_magnetic_atom": -17.5}, {"order": "parallel spins", "energy_meV_per_magnetic_atom": 0}]}, "structure": {"cell": {"a": 5.337, "b": 5.733, "c": 9.244, "beta": 124.49}, "sites": [["Li", "2a", 0, 0, 0], ["Gd", "4e", 0.2293, 0.0759, 0.7486], ["Os", "2d", 0.5, 0, 0.5], ["O", "4e", 0.1461, 0.182, 0.448], ["O", "4e", 0.2658, 0.708, 0.4409], ["O", "4e", 0.366, 0.0381, 0.2553]], "relaxed_in": "r²SCAN", "starting_structure": "a guess, made by putting other elements into another crystal's structure, and relaxing or resizing it with learned potentials"}, "ground_state": {"method": "r²SCAN", "program": "dft", "energy_above_hull_meV_per_atom": 0}, "notes_on_the_results": {"notes": ["By their coarse meshes of k-points, the list's energies can be several meV off.", "Os spins are opposed in all of the Os–Os pairs at 5.34 Å and in half at 5.44 Å. Gd spins are opposed in half of the Gd–Gd pairs at 3.78 Å and in none at 3.89 Å.", "This is the lowest state found from 22 collinear starts. The list's distances and energies, per Gd or Os atom, are from rougher runs with fewer k-points, on the structure relaxed from parallel spins. With the two compared states relaxed and with the full k-points, this state lies 21 meV per Gd or Os atom below parallel spins. The order that is lowest in the list has no final run to set against this one, so the pattern of the opposed spins is in doubt. In rougher runs, whose k-points may differ, another magnetic order lies only 2.3 meV per Gd or Os atom above the one that is given, and has a gap in r²SCAN that is about 0.3 eV narrower. The list leaves out further states, from −19.2 up.", "By our own fit to the orders' energies, the couplings compete. So a non-collinear order, which this search leaves out, may be lower.", "The ground state's band edges weren't searched for again with spin–orbit coupling, so its gap with that may be too wide.", "Without a U, the gap in r²SCAN of a compound with moments on an open d shell can be several times too narrow."]}}